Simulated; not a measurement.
{"series": "Thermal ALD on TiN(100) from Ti(N(CH3)2)2Cl2", "what_changes": "the co-reactant", "about": "These values are gathered from the members' own records, and the series may have further members that aren't given here. A pair of members is compared in the methods that have both. The methods disagree on it if two put it in opposite orders, each by more than any stated margin, and it's otherwise too close to tell if one is within that margin. Signs are counted likewise. A percentage is null where the mean size is within the margin. Agreement between methods doesn't show that they're right.", "quantities": [{"quantity": "the lowest temperature at which the film grows, limited or not, in K", "methods_and_checks": ["Our own mean-field simulations of thermal ALD on one face of the film, every 25 °C from 50 to 650 °C, with rate constants from plane-wave DFT: rev-vdW-DF2's structures and vibrations, and each functional's single points. Doses are 10 Pa of the precursor for 2 s and 100 Pa of each co-reactant for 10 s. optB88-vdW is close kin to rev-vdW-DF2, and RPBE has no dispersion, which can give a molecule a false barrier to landing. The model has only the film's own surface and buries free carbon only where a quantity says so, so it can miss the decomposition that ends a real window. It assumes that by-products never return, so that an uphill cycle can run, that a dose of Si or B limits itself, and that just one layer of a compound film can react in a cycle, and mixes freely. It also assumes that H and a co-reactant's own species don't crowd the precursor's, though in DFT's layers they do. Many windows rest on that, so a note gives rev-vdW-DF2's value with shared crowding where it differs. Each cycle has its own list of steps, whose choice can change a carbon-bearing precursor's growth hundreds of times, and decide whether there is any. A full layer can jam, since a step's products need their whole size in it, which can give a false lack of growth. Growth can be very sensitive to those sizes: making one residue 7% smaller cut one cycle's a hundredfold, and giving fragments that differ only in H their own sizes, in place of one, moved some onsets by over 200 K, in several functionals alike. Growth counts as the film's where it's near its composition, the precursor doesn't go on depositing with its residues, and no one foreign solid stays favoured, with over one atom a nm² of its foreign elements on the face, through all the doses (in unlimited growth, the precursor's) of the last cycle, or of most of the last ones where they swing. One usually is after some dose, so a real film may be impure. Growth doesn't count as self-limited where a longer dose of the precursor, or of a co-reactant with Al or Zn, was found to raise the deposit steeply, to several layers. All four functionals put every checked deposition from a halide, a carbonyl or RuO4 too far uphill, by about half of its enthalpy's mean size, so a lack of growth, or etching, may be false even where they agree. This model missed our pass mark against published processes (70% of each outcome right, and temperatures within 50 K, better than guessing their median and 75% in order). So did an earlier version, whose cases guided its changes. It ran at its own doses, on flat faces, and is fitted to no case, but wasn't built blind to any. Growth counted, self-limited or not, at any temperature that the paper tried, unless one foreign solid stayed favoured. The figures are rev-vdW-DF2's. Its new cases are too few for a pass. Of 6 processes that grew the metal, it grew it in 3, but all of those are just old cases with one more dose. In 6 that grew an oxide or a nitride, it grew no metal, but nothing else either. For 7 precursors, its temperatures of decomposition were a mean 219 K from the published ones (42% of the absolute temperature; +162 K with its sign), or 120 K (23%; +40 K) if their carbon can become graphite, against 85 K for guessing their median. Many of the published ones are only upper bounds, and one is disputed. On the old cases, which are no test of the changes, it grew the metal in 19 of the 24 that did (RPBE in 4, and rev-vdW-DF2 in 2 if every adsorbate crowds every other), and wrongly in 3 of the 11 that didn't. It was off by 78 K (16%; +58 K) in 18 lowest reported temperatures of growth, against 47 K for guessing, and by 267 K (50%; +255 K) in 8 of decomposition, or 126 K (24%; +37 K) with graphite, against 86 K. Temperatures outside 50 to 650 °C count as those ends, and without graphite 9 of the 15 precursors didn't decompose below 650 °C. Most of the processes that grew the metal burn the ligands of Ru, Rh or Ir, and none confirms the model's growth from a chloride, or of a silicide or an aluminide. The model also missed our pass mark on published processes for Co, Cu, Ni, Pt, W and four nitrides, with no silicide or aluminide among them. They were listed beforehand, but the model was then changed after runs on closely related cycles, and a few weren't calculated. In rev-vdW-DF2 it grew the metal in 13 of 15 that did (7 if every adsorbate crowds every other, and 4 in RPBE), though two of those were only a Cu precursor's own decomposition. The count stayed at 13 until more of nitrogen's steps were added, which made it 14, but that came after these results had been seen, so the gain is no test. It grew the metal in just 2 of 12 more that had been set aside as poorer tests. It grew a conducting nitride in 2 of 10 that did, and only from 450 °C. Of 28 that gave an oxide, another nitride or nothing, it wrongly grew the conductor in 11 (4 with that crowding), and nothing in 14. With O₂ or O₃ as the only co-reactant, all 12 processes of Co, Cu, Ni and W really gave oxides, but it gave the metal in 7. It was off by a mean 122 K (23% of the absolute temperature; +89 K with its sign) in 11 lowest reported temperatures of growth, most of all on the nitrides, against 79 K for guessing their median. In 11 temperatures of decomposition, many only bounds and none on Cu or Ni, it was off by 264 K (51%; +264 K), or 135 K (26%; +84 K) with graphite, against 66 K. Those figures count as 650 °C the 2 that didn't grow below that, and the 7 that didn't decompose (1 with graphite)."], "members": [{"member": "(CH3)2NNH2", "note": "None up to 923 K in r²SCAN+rVV10 and RPBE. With shared crowding, 673 K. The cycles already deposit from 673 K in rev-vdW-DF2 (solid C), 748 K in r²SCAN+rVV10 (solid C) and 673 K in optB88-vdW (solid C), and only the favouring of that solid keeps this from counting. How much of it would form wasn't calculated. On a nitride the model has only some of the states through which a real cycle may run, and the metal has to lose its halogens and organic ligands before it joins the film. That can decide the outcome, so a lack of growth may be false. What the precursor deposits by itself may be the film, or a solid that would soon cover the face, though it grows at this face's rates. The precursor's carbon has no sink in the model's main runs, so any that stays shuts the face, and limits the growth by assumption. A lack of deposition by the precursor alone, or a window's upper end, is therefore no sign that it's stable. In the other limit, if its carbon can also become graphite with no barrier, which may be too easy, the precursor alone first goes on depositing at 450 °C in rev-vdW-DF2. Only bare C atoms and chains become graphite, so any other fragments can jam the face, and delay that by over 100 K. Growth counts as self-limited at 425 to 475 °C in rev-vdW-DF2; 425 to 450 °C in optB88-vdW, though it's unlimited at a lower temperature. Only thresholds tell the two apart, so it may still rise in step with the dose. Whether the film grows up to 400 °C in rev-vdW-DF2 is reversed if a metal atom can join or leave the film with one halogen, as at a kink.", "rev-vdW-DF2": 698.0, "optB88-vdW": 698.0}, {"member": "(CH3)3CNH2", "note": "None up to 923 K in rev-vdW-DF2, optB88-vdW and RPBE. On a nitride the model has only some of the states through which a real cycle may run, and the metal has to lose its halogens and organic ligands before it joins the film. That can decide the outcome, so a lack of growth may be false. In rev-vdW-DF2 a deposit of another composition grows at 450 to 650 °C, which doesn't count as the film. At 450 °C the solids gain 0 N for each Ti. What the precursor deposits by itself may be the film, or a solid that would soon cover the face, though it grows at this face's rates. The precursor's carbon has no sink in the model's main runs, so any that stays shuts the face, and limits the growth by assumption. A lack of deposition by the precursor alone, or a window's upper end, is therefore no sign that it's stable. In the other limit, if its carbon can also become graphite with no barrier, which may be too easy, the precursor alone first goes on depositing at 450 °C in rev-vdW-DF2. Only bare C atoms and chains become graphite, so any other fragments can jam the face, and delay that by over 100 K.", "r²SCAN+rVV10": 698.0}, {"member": "H2 and then NH3", "note": "None up to 923 K in RPBE. With shared crowding, 873 K. On a nitride the model has only some of the states through which a real cycle may run, and the metal has to lose its halogens and organic ligands before it joins the film. That can decide the outcome, so a lack of growth may be false. What the precursor deposits by itself may be the film, or a solid that would soon cover the face, though it grows at this face's rates. The precursor's carbon has no sink in the model's main runs, so any that stays shuts the face, and limits the growth by assumption. A lack of deposition by the precursor alone, or a window's upper end, is therefore no sign that it's stable. In the other limit, if its carbon can also become graphite with no barrier, which may be too easy, the precursor alone first goes on depositing at 450 °C in rev-vdW-DF2. Only bare C atoms and chains become graphite, so any other fragments can jam the face, and delay that by over 100 K.", "rev-vdW-DF2": 723.0, "r²SCAN+rVV10": 698.0, "optB88-vdW": 698.0}, {"member": "N2H4", "note": "None up to 923 K in RPBE. With shared crowding, 673 K. On a nitride the model has only some of the states through which a real cycle may run, and the metal has to lose its halogens and organic ligands before it joins the film. That can decide the outcome, so a lack of growth may be false. What the precursor deposits by itself may be the film, or a solid that would soon cover the face, though it grows at this face's rates. The precursor's carbon has no sink in the model's main runs, so any that stays shuts the face, and limits the growth by assumption. A lack of deposition by the precursor alone, or a window's upper end, is therefore no sign that it's stable. In the other limit, if its carbon can also become graphite with no barrier, which may be too easy, the precursor alone first goes on depositing at 450 °C in rev-vdW-DF2. Only bare C atoms and chains become graphite, so any other fragments can jam the face, and delay that by over 100 K.", "rev-vdW-DF2": 723.0, "r²SCAN+rVV10": 698.0, "optB88-vdW": 698.0}, {"member": "NH3", "note": "None up to 923 K in r²SCAN+rVV10 and RPBE. With shared crowding, 898 K. The cycles already deposit from 723 K in r²SCAN+rVV10 (solid C), and only the favouring of that solid keeps this from counting. How much of it would form wasn't calculated. On a nitride the model has only some of the states through which a real cycle may run, and the metal has to lose its halogens and organic ligands before it joins the film. That can decide the outcome, so a lack of growth may be false. What the precursor deposits by itself may be the film, or a solid that would soon cover the face, though it grows at this face's rates. The precursor's carbon has no sink in the model's main runs, so any that stays shuts the face, and limits the growth by assumption. A lack of deposition by the precursor alone, or a window's upper end, is therefore no sign that it's stable. In the other limit, if its carbon can also become graphite with no barrier, which may be too easy, the precursor alone first goes on depositing at 450 °C in rev-vdW-DF2. Only bare C atoms and chains become graphite, so any other fragments can jam the face, and delay that by over 100 K.", "rev-vdW-DF2": 723.0, "optB88-vdW": 698.0}, {"member": "NH3 and then H2", "note": "None up to 923 K in r²SCAN+rVV10 and RPBE. With shared crowding, 898 K. The cycles already deposit from 723 K in r²SCAN+rVV10 (solid C), and only the favouring of that solid keeps this from counting. How much of it would form wasn't calculated. On a nitride the model has only some of the states through which a real cycle may run, and the metal has to lose its halogens and organic ligands before it joins the film. That can decide the outcome, so a lack of growth may be false. What the precursor deposits by itself may be the film, or a solid that would soon cover the face, though it grows at this face's rates. The precursor's carbon has no sink in the model's main runs, so any that stays shuts the face, and limits the growth by assumption. A lack of deposition by the precursor alone, or a window's upper end, is therefore no sign that it's stable. In the other limit, if its carbon can also become graphite with no barrier, which may be too easy, the precursor alone first goes on depositing at 450 °C in rev-vdW-DF2. Only bare C atoms and chains become graphite, so any other fragments can jam the face, and delay that by over 100 K.", "rev-vdW-DF2": 723.0, "optB88-vdW": 698.0}], "agreement": {"margin": 25.0, "all methods": {"on_each_member's_sign": {"agree": 5, "disagree": 0}, "on_each_pair's_order": {"agree": 0, "disagree": 0, "too_close_to_tell": 10}}, "optB88-vdW against rev-vdW-DF2": {"on_each_member's_sign": {"agree": 5, "disagree": 0}, "on_each_pair's_order": {"agree": 0, "disagree": 0, "too_close_to_tell": 10}, "mean_difference": -20.0, "mean_absolute_difference_as_percent_of_the_mean_size": 2.8, "mean_absolute_difference_in_changes_between_members_as_percent_of_their_mean_size": null}, "r²SCAN+rVV10 against rev-vdW-DF2": {"on_each_member's_sign": {"agree": 2, "disagree": 0}, "on_each_pair's_order": {"agree": 0, "disagree": 0, "too_close_to_tell": 1}, "mean_difference": -25.0, "mean_absolute_difference_as_percent_of_the_mean_size": 3.5, "mean_absolute_difference_in_changes_between_members_as_percent_of_their_mean_size": null}}}, {"quantity": "the width of the film's window of self-limited growth up to 400 °C, in K (25 for each temperature in it)", "methods_and_checks": ["Our own mean-field simulations of thermal ALD on one face of the film, every 25 °C from 50 to 650 °C, with rate constants from plane-wave DFT: rev-vdW-DF2's structures and vibrations, and each functional's single points. Doses are 10 Pa of the precursor for 2 s and 100 Pa of each co-reactant for 10 s. optB88-vdW is close kin to rev-vdW-DF2, and RPBE has no dispersion, which can give a molecule a false barrier to landing. The model has only the film's own surface and buries free carbon only where a quantity says so, so it can miss the decomposition that ends a real window. It assumes that by-products never return, so that an uphill cycle can run, that a dose of Si or B limits itself, and that just one layer of a compound film can react in a cycle, and mixes freely. It also assumes that H and a co-reactant's own species don't crowd the precursor's, though in DFT's layers they do. Many windows rest on that, so a note gives rev-vdW-DF2's value with shared crowding where it differs. Each cycle has its own list of steps, whose choice can change a carbon-bearing precursor's growth hundreds of times, and decide whether there is any. A full layer can jam, since a step's products need their whole size in it, which can give a false lack of growth. Growth can be very sensitive to those sizes: making one residue 7% smaller cut one cycle's a hundredfold, and giving fragments that differ only in H their own sizes, in place of one, moved some onsets by over 200 K, in several functionals alike. Growth counts as the film's where it's near its composition, the precursor doesn't go on depositing with its residues, and no one foreign solid stays favoured, with over one atom a nm² of its foreign elements on the face, through all the doses (in unlimited growth, the precursor's) of the last cycle, or of most of the last ones where they swing. One usually is after some dose, so a real film may be impure. Growth doesn't count as self-limited where a longer dose of the precursor, or of a co-reactant with Al or Zn, was found to raise the deposit steeply, to several layers. All four functionals put every checked deposition from a halide, a carbonyl or RuO4 too far uphill, by about half of its enthalpy's mean size, so a lack of growth, or etching, may be false even where they agree. This model missed our pass mark against published processes (70% of each outcome right, and temperatures within 50 K, better than guessing their median and 75% in order). So did an earlier version, whose cases guided its changes. It ran at its own doses, on flat faces, and is fitted to no case, but wasn't built blind to any. Growth counted, self-limited or not, at any temperature that the paper tried, unless one foreign solid stayed favoured. The figures are rev-vdW-DF2's. Its new cases are too few for a pass. Of 6 processes that grew the metal, it grew it in 3, but all of those are just old cases with one more dose. In 6 that grew an oxide or a nitride, it grew no metal, but nothing else either. For 7 precursors, its temperatures of decomposition were a mean 219 K from the published ones (42% of the absolute temperature; +162 K with its sign), or 120 K (23%; +40 K) if their carbon can become graphite, against 85 K for guessing their median. Many of the published ones are only upper bounds, and one is disputed. On the old cases, which are no test of the changes, it grew the metal in 19 of the 24 that did (RPBE in 4, and rev-vdW-DF2 in 2 if every adsorbate crowds every other), and wrongly in 3 of the 11 that didn't. It was off by 78 K (16%; +58 K) in 18 lowest reported temperatures of growth, against 47 K for guessing, and by 267 K (50%; +255 K) in 8 of decomposition, or 126 K (24%; +37 K) with graphite, against 86 K. Temperatures outside 50 to 650 °C count as those ends, and without graphite 9 of the 15 precursors didn't decompose below 650 °C. Most of the processes that grew the metal burn the ligands of Ru, Rh or Ir, and none confirms the model's growth from a chloride, or of a silicide or an aluminide. The model also missed our pass mark on published processes for Co, Cu, Ni, Pt, W and four nitrides, with no silicide or aluminide among them. They were listed beforehand, but the model was then changed after runs on closely related cycles, and a few weren't calculated. In rev-vdW-DF2 it grew the metal in 13 of 15 that did (7 if every adsorbate crowds every other, and 4 in RPBE), though two of those were only a Cu precursor's own decomposition. The count stayed at 13 until more of nitrogen's steps were added, which made it 14, but that came after these results had been seen, so the gain is no test. It grew the metal in just 2 of 12 more that had been set aside as poorer tests. It grew a conducting nitride in 2 of 10 that did, and only from 450 °C. Of 28 that gave an oxide, another nitride or nothing, it wrongly grew the conductor in 11 (4 with that crowding), and nothing in 14. With O₂ or O₃ as the only co-reactant, all 12 processes of Co, Cu, Ni and W really gave oxides, but it gave the metal in 7. It was off by a mean 122 K (23% of the absolute temperature; +89 K with its sign) in 11 lowest reported temperatures of growth, most of all on the nitrides, against 79 K for guessing their median. In 11 temperatures of decomposition, many only bounds and none on Cu or Ni, it was off by 264 K (51%; +264 K), or 135 K (26%; +84 K) with graphite, against 66 K. Those figures count as 650 °C the 2 that didn't grow below that, and the 7 that didn't decompose (1 with graphite)."], "members": [{"member": "(CH3)2NNH2", "note": "With shared crowding, 25 K. On a nitride the model has only some of the states through which a real cycle may run, and the metal has to lose its halogens and organic ligands before it joins the film. That can decide the outcome, so a lack of growth may be false. What the precursor deposits by itself may be the film, or a solid that would soon cover the face, though it grows at this face's rates. The precursor's carbon has no sink in the model's main runs, so any that stays shuts the face, and limits the growth by assumption. A lack of deposition by the precursor alone, or a window's upper end, is therefore no sign that it's stable. In the other limit, if its carbon can also become graphite with no barrier, which may be too easy, the precursor alone first goes on depositing at 450 °C in rev-vdW-DF2. Only bare C atoms and chains become graphite, so any other fragments can jam the face, and delay that by over 100 K. Growth counts as self-limited at 425 to 475 °C in rev-vdW-DF2; 425 to 450 °C in optB88-vdW, though it's unlimited at a lower temperature. Only thresholds tell the two apart, so it may still rise in step with the dose. Whether the film grows up to 400 °C in rev-vdW-DF2 is reversed if a metal atom can join or leave the film with one halogen, as at a kink.", "rev-vdW-DF2": 0.0, "r²SCAN+rVV10": 0.0, "optB88-vdW": 0.0, "RPBE": 0.0}, {"member": "(CH3)3CNH2", "note": "On a nitride the model has only some of the states through which a real cycle may run, and the metal has to lose its halogens and organic ligands before it joins the film. That can decide the outcome, so a lack of growth may be false. In rev-vdW-DF2 a deposit of another composition grows at 450 to 650 °C, which doesn't count as the film. At 450 °C the solids gain 0 N for each Ti. What the precursor deposits by itself may be the film, or a solid that would soon cover the face, though it grows at this face's rates. The precursor's carbon has no sink in the model's main runs, so any that stays shuts the face, and limits the growth by assumption. A lack of deposition by the precursor alone, or a window's upper end, is therefore no sign that it's stable. In the other limit, if its carbon can also become graphite with no barrier, which may be too easy, the precursor alone first goes on depositing at 450 °C in rev-vdW-DF2. Only bare C atoms and chains become graphite, so any other fragments can jam the face, and delay that by over 100 K.", "rev-vdW-DF2": 0.0, "r²SCAN+rVV10": 0.0, "optB88-vdW": 0.0, "RPBE": 0.0}, {"member": "H2 and then NH3", "note": "On a nitride the model has only some of the states through which a real cycle may run, and the metal has to lose its halogens and organic ligands before it joins the film. That can decide the outcome, so a lack of growth may be false. What the precursor deposits by itself may be the film, or a solid that would soon cover the face, though it grows at this face's rates. The precursor's carbon has no sink in the model's main runs, so any that stays shuts the face, and limits the growth by assumption. A lack of deposition by the precursor alone, or a window's upper end, is therefore no sign that it's stable. In the other limit, if its carbon can also become graphite with no barrier, which may be too easy, the precursor alone first goes on depositing at 450 °C in rev-vdW-DF2. Only bare C atoms and chains become graphite, so any other fragments can jam the face, and delay that by over 100 K.", "rev-vdW-DF2": 0.0, "r²SCAN+rVV10": 0.0, "optB88-vdW": 0.0, "RPBE": 0.0}, {"member": "N2H4", "note": "On a nitride the model has only some of the states through which a real cycle may run, and the metal has to lose its halogens and organic ligands before it joins the film. That can decide the outcome, so a lack of growth may be false. What the precursor deposits by itself may be the film, or a solid that would soon cover the face, though it grows at this face's rates. The precursor's carbon has no sink in the model's main runs, so any that stays shuts the face, and limits the growth by assumption. A lack of deposition by the precursor alone, or a window's upper end, is therefore no sign that it's stable. In the other limit, if its carbon can also become graphite with no barrier, which may be too easy, the precursor alone first goes on depositing at 450 °C in rev-vdW-DF2. Only bare C atoms and chains become graphite, so any other fragments can jam the face, and delay that by over 100 K.", "rev-vdW-DF2": 0.0, "r²SCAN+rVV10": 0.0, "optB88-vdW": 0.0, "RPBE": 0.0}, {"member": "NH3", "note": "On a nitride the model has only some of the states through which a real cycle may run, and the metal has to lose its halogens and organic ligands before it joins the film. That can decide the outcome, so a lack of growth may be false. What the precursor deposits by itself may be the film, or a solid that would soon cover the face, though it grows at this face's rates. The precursor's carbon has no sink in the model's main runs, so any that stays shuts the face, and limits the growth by assumption. A lack of deposition by the precursor alone, or a window's upper end, is therefore no sign that it's stable. In the other limit, if its carbon can also become graphite with no barrier, which may be too easy, the precursor alone first goes on depositing at 450 °C in rev-vdW-DF2. Only bare C atoms and chains become graphite, so any other fragments can jam the face, and delay that by over 100 K.", "rev-vdW-DF2": 0.0, "r²SCAN+rVV10": 0.0, "optB88-vdW": 0.0, "RPBE": 0.0}, {"member": "NH3 and then H2", "note": "On a nitride the model has only some of the states through which a real cycle may run, and the metal has to lose its halogens and organic ligands before it joins the film. That can decide the outcome, so a lack of growth may be false. What the precursor deposits by itself may be the film, or a solid that would soon cover the face, though it grows at this face's rates. The precursor's carbon has no sink in the model's main runs, so any that stays shuts the face, and limits the growth by assumption. A lack of deposition by the precursor alone, or a window's upper end, is therefore no sign that it's stable. In the other limit, if its carbon can also become graphite with no barrier, which may be too easy, the precursor alone first goes on depositing at 450 °C in rev-vdW-DF2. Only bare C atoms and chains become graphite, so any other fragments can jam the face, and delay that by over 100 K.", "rev-vdW-DF2": 0.0, "r²SCAN+rVV10": 0.0, "optB88-vdW": 0.0, "RPBE": 0.0}], "agreement": {"margin": 25.0, "all methods but RPBE": {"on_each_member's_sign": {"agree": 0, "disagree": 0, "too_close_to_tell": 6}, "on_each_pair's_order": {"agree": 0, "disagree": 0, "too_close_to_tell": 15}}, "all methods": {"on_each_member's_sign": {"agree": 0, "disagree": 0, "too_close_to_tell": 6}, "on_each_pair's_order": {"agree": 0, "disagree": 0, "too_close_to_tell": 15}}, "r²SCAN+rVV10 against rev-vdW-DF2": {"on_each_member's_sign": {"agree": 0, "disagree": 0, "too_close_to_tell": 6}, "on_each_pair's_order": {"agree": 0, "disagree": 0, "too_close_to_tell": 15}, "mean_difference": 0.0, "mean_absolute_difference_as_percent_of_the_mean_size": null, "mean_absolute_difference_in_changes_between_members_as_percent_of_their_mean_size": null}, "optB88-vdW against rev-vdW-DF2": {"on_each_member's_sign": {"agree": 0, "disagree": 0, "too_close_to_tell": 6}, "on_each_pair's_order": {"agree": 0, "disagree": 0, "too_close_to_tell": 15}, "mean_difference": 0.0, "mean_absolute_difference_as_percent_of_the_mean_size": null, "mean_absolute_difference_in_changes_between_members_as_percent_of_their_mean_size": null}, "RPBE against rev-vdW-DF2": {"on_each_member's_sign": {"agree": 0, "disagree": 0, "too_close_to_tell": 6}, "on_each_pair's_order": {"agree": 0, "disagree": 0, "too_close_to_tell": 15}, "mean_difference": 0.0, "mean_absolute_difference_as_percent_of_the_mean_size": null, "mean_absolute_difference_in_changes_between_members_as_percent_of_their_mean_size": null}}}]}